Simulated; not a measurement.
{"property": "how strain changes a point defect's energies", "host": "zinc-blende GaP", "formula": "GaP", "defect": "Si on a site of Ga paired with Zn on a site of Ga", "symbol": "Si_Ga–Zn_Ga", "method": "Plane-wave PAW DFT, in a supercell of 256 sites with one k-point away from Γ, Gaussian smearing of 0.01 eV and no symmetry, at 0 K and without vibrations, dispersion or spin–orbit coupling. Each charge starts from its own lowest site, structure and spin, which a search of many sites, rebonded shapes and random moves had found in r²SCAN and HSE06, without strain and with an older build. HSE06 relaxed the atoms to 0.005 eV/Å without strain, and to 0.01 at each strain of the series. DD-r²SCAN and r²SCAN each moved the atoms again, without strain. Each method has its own lattice and elastic constants, and its cutoff's middle is 390 eV in HSE06, 450 eV in DD-r²SCAN and 450 eV in r²SCAN. DD-r²SCAN is a dielectric-dependent global hybrid on r²SCAN, whose 10.7% of exact exchange is the inverse of r²SCAN's optical permittivity. G₀W₀ gives only the slope of the host's gap, on r²SCAN's orbitals and lattice and among 6×6×6 k-points. Each relaxed cell was searched for lower electronic states. A strained one starts from the unstrained structure and magnetic order, so another form may come lower under strain. Dipoles come from the stress less the perfect supercell's, averaged over the defect's own symmetry.", "known_error": "Against measurements, and as a share of their mean size, HSE06 missed the volumes of 12 dopants in Si, Ge, GaAs and diamond by 20% on average, the pressure shifts of 16 levels in Si, Ge, GaAs and InP by 19%, and the traceless dipoles of 6 defects in Si and diamond by 26%, with every clear sign right. Most of those levels' shifts are largely the band's own. No other host was checked, and so no oxide or nitride.", "definitions": "Strain and stress are positive in tension. The conventional cell's a lies along x and its b in the plane of x and y, and tensors are listed as xx, yy, zz, yz, xz and xy. The elastic dipole is minus the formation energy's slope in the strain, with the atoms' chemical potentials fixed. The relaxation volume is that energy's slope in the pressure, where 1 Å³ is 6.24 meV/GPa. It's the crystal's change of volume at a fixed number of sites. An atom's listed neighbours are only its nearest, and may leave out bonds that are over about a tenth longer. Under biaxial strain the crystal is a film on the named plane with a free face, and under uniaxial stress a bar along the named direction with free sides, both by linear elasticity. Slopes are for the printed orientation under each equivalent plane or direction. The series takes at each sign the one that lowers the energy most, as if the defect could turn.", "notes": [], "host_crystal": {"space_group": "F-43m", "a_b_c_Å": {"HSE06": [5.465, 5.465, 5.465], "DD-r²SCAN": [5.444, 5.444, 5.444], "r²SCAN": [5.452, 5.452, 5.452]}, "volume_per_atom_Å3": {"HSE06": 20.4, "DD-r²SCAN": 20.17, "r²SCAN": 20.26}, "bulk_modulus_GPa": {"HSE06": 88, "DD-r²SCAN": 91, "r²SCAN": 88}, "elastic_constants_in_HSE06_GPa": {"C11": 142, "C12": 61, "C44": 72}, "band_gap_eV": {"HSE06": 2.27, "DD-r²SCAN": 2.35, "r²SCAN": 1.85}, "gap_under_pressure_meV_per_GPa": {"HSE06": -20.1, "DD-r²SCAN": -17.8, "r²SCAN": -19.1, "G₀W₀": -13.3}}, "states": [{"charge": 0, "net_spin_μB": 0, "structure_in_HSE06": {"point_group_within_0.04_Å": "m", "in_words": "One Zn has 4 P at 2.35 to 2.41 Å, and lies on a site of Ga, which in the perfect crystal has 4 neighbours at a mean 2.37 Å. One Si has 4 P at 2.26 to 2.29 Å, and lies on a site of Ga, which in the perfect crystal has 4 neighbours at a mean 2.37 Å.", "nearest_atoms_Å": ["Si -1.36 -1.36 -0.02", "Zn 1.36 1.36 0.02", "P -0.05 -0.05 -1.31", "P -2.70 -2.70 -1.32", "P -2.68 -0.05 1.32", "P -0.05 -2.68 1.32", "P 0.00 2.74 1.36", "P 2.74 0.00 1.36", "P 2.72 2.72 -1.36"]}, "Bader_charges_and_volumes_in_HSE06": "Zn +0.69 e and 14.4 Å³; Si +2.05 e and 9.4 Å³; the perfect host's Ga +0.97 e and 14.6 Å³; the perfect host's P -0.97 e and 26.2 Å³", "elastic_dipole_eV": {"HSE06": [-2.4, -2.4, -2.7, 0.0, 0.0, 0.1], "DD-r²SCAN": [-2.5, -2.5, -2.7, 0.0, 0.0, 0.0], "r²SCAN": [-2.5, -2.5, -2.8, 0.0, 0.0, 0.0]}, "relaxation_volume_Å3": {"HSE06": -4.6, "DD-r²SCAN": -4.5, "r²SCAN": -4.8}, "slopes_of_the_formation_energy": {"meV_per_%_of_biaxial_strain": {"(0 0 1)": {"HSE06": 25, "DD-r²SCAN": 26, "r²SCAN": 27}, "(0 1 0), (1 0 0)": {"HSE06": 31, "DD-r²SCAN": 31, "r²SCAN": 32}}, "meV_per_%_of_strain_under_uniaxial_stress": {"[1 1 0]": {"HSE06": 12, "DD-r²SCAN": 12, "r²SCAN": 13}, "[1 -1 0]": {"HSE06": 13, "DD-r²SCAN": 13, "r²SCAN": 13}, "[1 0 -1], [0 1 1], [0 1 -1], [1 0 1]": {"HSE06": 15, "DD-r²SCAN": 15, "r²SCAN": 15}}}}], "agreement_of_the_methods": "Each of the defect's volumes and slopes has 3 methods. Of the 6 that aren't close to zero, they agree on every sign, and their range is a median 5% of the largest size.", "series_in_HSE06": {"hydrostatic_pressure": {"volume_change_%": [-1.5, 0.0, 1.5], "pressure_GPa": [1.36, 0.0, -1.27], "band_gap_eV": [2.246, 2.271, 2.295], "charge_0": {"change_in_formation_energy_meV": [-39, 0, 37], "mean_distance_from_Zn_to_its_4_nearest_P_Å": [2.357, 2.371, 2.385], "mean_distance_from_Si_to_its_4_nearest_P_Å": [2.273, 2.283, 2.293]}}, "biaxial_strain_on_(0 0 1)_unless_another_is_named": {"strain_%": [-2.0, -1.0, 0.0, 1.0, 2.0], "stress_GPa": [-3.21, -1.55, 0.0, 1.46, 2.82], "volume_change_per_unit_strain": 1.14, "band_gap_eV": [2.046, 2.16, 2.271, 2.114, 1.959], "charge_0": {"plane": ["(0 1 0)", "(0 1 0)", null, "(0 0 1)", "(0 0 1)"], "change_in_formation_energy_meV": [-67, -32, 0, 24, 45], "mean_distance_from_Zn_to_its_4_nearest_P_Å": [2.351, 2.361, 2.371, 2.383, 2.394], "mean_distance_from_Si_to_its_4_nearest_P_Å": [2.267, 2.275, 2.283, 2.29, 2.297]}}, "uniaxial_stress_along_[1 1 0]_unless_another_is_named": {"strain_%": [-1.0, 0.0, 1.0], "stress_GPa": [-1.5, 0.0, 1.44], "volume_change_per_unit_strain": 0.56, "band_gap_eV": [2.175, 2.271, 2.183], "charge_0": {"direction": ["[0 1 1]", null, "[1 1 0]"], "change_in_formation_energy_meV": [-16, 0, 11], "mean_distance_from_Zn_to_its_4_nearest_P_Å": [2.366, 2.371, 2.377], "mean_distance_from_Si_to_its_4_nearest_P_Å": [2.279, 2.283, 2.286]}}}, "run_times": ["HSE06 relaxation and search for lower states of the perfect supercell, in the DFT code (256 atoms): 56 s on one H200.", "HSE06 relaxation and search for lower states, in the DFT code (256 atoms): 58 s on one H100.", "HSE06 relaxations and searches for lower states under strain of the perfect supercell, in the DFT code, 4 runs (256 atoms): 94 to 179 s each on one H200.", "HSE06 relaxations and searches for lower states under strain of the perfect supercell, in the DFT code (256 atoms): 179 s on one H100.", "HSE06 relaxations and searches for lower states under strain, in the DFT code (256 atoms): 403 s on one H100.", "DD-r²SCAN relaxation and search for lower states of the perfect supercell, in the DFT code (256 atoms): 72 s on one H100.", "DD-r²SCAN relaxation and search for lower states, in the DFT code (256 atoms): 78 s on one H100.", "r²SCAN relaxation and search for lower states of the perfect supercell, in the DFT code (256 atoms): 176 s on 32 vCPUs (AMD EPYC).", "r²SCAN relaxation and search for lower states, in the DFT code (256 atoms): 275 s on 32 vCPUs (AMD EPYC 9755)."]}